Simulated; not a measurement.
{"material": "Fm-3m HfO₂(111) on 6H SiC(0001)B", "family": "junctions of semiconductors and insulators", "design": {"substrate": "SiC 6H", "film": "HfO2 Fm-3m", "fit": 1}, "method": "One abrupt interface between two stoichiometric slabs in vacuum, at 0 K, with the film strained to the substrate. Indices are on the axes of each space group's standard setting. Each crystal was relaxed beforehand in r²SCAN+rVV10 in VASP. The learned potential PET-MAD ranked its faces and endings, and with D3 chose the arrangement, and but for magnetic metals and some other magnets set the film's thinning and inner displacements and each slab's far face, which DFT holds as they are. r²SCAN+rVV10 in our DFT code (PAW, 480 eV, dipole correction) relaxed up to 6 Å on each side of the interface, and the same atoms of each slab alone, for up to three pairs of endings. The values are those of the pair whose joined cell has the lowest energy in that DFT, once their unlike far faces are allowed for. The joined cells have the same atoms, and what one far face costs more than another is taken from single points of the same method, on slabs as wide as one repeat of the ending, which have those far faces, as the potential relaxed them, under the same top. Band edges are those of the unstrained bulk crystals in HSE06, plus any spin–orbit shift, lined up by the atoms' potentials in each slab's middle, and followed to the interface along any field there. The spin–orbit shifts of HfO₂ are from r²SCAN in VASP.", "check_against_measurements": {"summary": "The valence offsets were compared with published measurements on 103 pairs, whatever face was measured, and the conduction offsets on 40, many of them derived from measured gaps. They were 0.91 and 0.93 eV off (root mean square). Half of the valence offsets were within 0.38 eV, but 19 missed by over 1 eV, and the worst by 3.9 eV. Sorted afterwards, those with a face that is said to be made neutral by a partly filled plane, or with a warning of a field, did no better than predicting no change, and those with a gap of over 6 eV were about 1.2 eV off. The work and the dipole are unchecked. About a fifth of the library was added after this comparison: most of its magnets, ordered alloys and semimetals, every crystal of over 24 atoms, and those with Pr, Nd or a noble gas.", "properties": {"valence offset": {"bar": "missed, with a mean error in a change of 0.92 eV, against a bar of 0.35 and 1.76 for predicting no change", "least_change_taken_as_resolved": "0.95 eV"}, "conduction offset": {"bar": "missed, with a mean error in a change of 0.70 eV, against a bar of 0.35 and 1.42 for predicting no change", "least_change_taken_as_resolved": "0.95 eV"}}}, "known_limit": "Our DFT code often warns that a k-mesh, which is shifted off Γ, lacks the crystal's symmetry. For 107 bulk crystals with that warning, the HSE06 gaps were within 0.1 eV of VASP's. Its effect on the slabs is untested.", "warnings": ["Nothing tests how far the two crystals would react in time, or whether this interface could be grown. Other faces, endings or oxygen contents can give very different values."], "caution": "Some of these results are doubtful; see the notes after them.", "substrate": {"formula": "SiC", "space_group": "P6_3mc (6H)", "lattice_lengths_A": [3.074, 3.074, 15.086], "face": "(0001)B", "cells_in_the_ending": 4, "outer_planes_before_relaxing": "Si, C₄ at 1.9 Å, Si₄ at 2.5 Å", "on_the_relaxed_bare_face": "each element's outermost atom lies at a depth of 0.0 Å for Si and 0.9 Å for C", "hse06_gap_eV": 2.91, "r2scan_rvv10_gap_without_spin_orbit_coupling_eV": 2.36, "spin_orbit_coupling_included": false, "bare_ionisation_energy_eV": 5.78, "bare_electron_affinity_eV": 2.86}, "film": {"formula": "HfO2", "space_group": "Fm-3m", "lattice_lengths_A": [5.038, 5.038, 5.038], "face": "(111)", "cells_in_the_ending": 1, "outer_planes_before_relaxing": "O, Hf at 0.7 Å, O at 1.5 Å, O at 2.9 Å", "on_the_relaxed_bare_face": "each element's outermost atom lies at a depth of 0.0 Å for O and 0.8 Å for Hf", "note": "The lattice lengths are the unstrained crystal's, and the bare levels the strained film's.", "hse06_gap_eV": 5.43, "r2scan_rvv10_gap_without_spin_orbit_coupling_eV": 4.29, "spin_orbit_coupling_included": true, "bare_ionisation_energy_eV": 7.88, "bare_electron_affinity_eV": 2.45}, "fit": "3 cells of HfO₂(111) on 4 of SiC(0001)B, with [11-2] along [11-20], in 32.7 Å² and 135 atoms; the film is strained by −0.4% and −0.4% in the plane and +0.6% along its normal", "values": {"valence_offset_eV": -4.04, "conduction_offset_eV": -1.52, "work_of_separation_J_per_m2": 1.25, "shortest_distance_across_A": 1.69, "interface_dipole_eV": -1.94, "alignment": "staggered (type II), with the lower conduction edge in HfO₂ and the higher valence edge in SiC"}, "standard_errors": {"work_of_separation_J_per_m2": 0.01, "valence_offset_eV": 0.12, "conduction_offset_eV": 0.12, "interface_dipole_eV": 0.1}, "definitions": {"valence_offset_eV": "The film's valence edge less the substrate's.", "conduction_offset_eV": "The film's conduction edge less the substrate's.", "work_of_separation_J_per_m2": "The energy to part the interface into two relaxed slabs, with the film still strained.", "shortest_distance_across_A": "The shortest distance between an atom of the substrate and one of the film.", "interface_dipole_eV": "How far joining raises the film's levels against the substrate's, from where a common vacuum level puts them.", "standard_errors": "Rough allowances for tied endings, a field in a slab, charge in r²SCAN's bands or a semimetal's gap on the k-mesh. They aren't statistical, and leave out the method's own error."}, "search": ["the learned potential PET-MAD, with D3's dispersion, relaxed 30 placings of 3 pairs of endings, and has a work of separation of 1.71 J/m² for this one", "SiC(0001)B is made neutral by a partly filled outer plane, and ends, before relaxing and in 4 cells of its face, in Si, C₄ at 1.9 Å, Si₄ at 2.5 Å", "HfO₂ ends, before relaxing and in one cell of its face, in O, Hf at 0.7 Å, O at 1.5 Å, O at 2.9 Å"], "other_endings": ["in the same DFT with SiC ending in another arrangement of the same planes, which ranks 0.02 J/m² behind: valence offset −3.92 eV, conduction offset −1.40 eV, dipole −1.90 eV and work of separation 1.27 J/m², with a bare ionisation energy of 5.86 eV for SiC and O–Si nearest across (its joined cell's furthest atom, of Si, moved 2.02 Å; less sure, for a field in a slab, next to no gap in the joined cell, states deep in a bare slab's gap, a rearranged joined cell and a rearranged bare slab)", "in the same DFT with SiC ending in C₃, Si₄ at 0.6 Å, C₄ at 2.5 Å, which ranks 0.53 J/m² behind: valence offset −1.32 eV, conduction offset +1.20 eV, dipole −0.82 eV and work of separation 1.61 J/m², with a bare ionisation energy of 7.38 eV for SiC and O–C nearest across (its joined cell's furthest atom, of O, moved 0.49 Å; less sure, for a field in a slab, next to no gap in the joined cell and states deep in a bare slab's gap)", "another pair of endings ties with the first in this ranking, so its values could have come first"], "bonding": "shortest distance across 1.69 Å (O–Si, the film's atom first); contacts within 1.17 times their covalent radii and 0.7 Å of both atoms' shortest: O–Si 3.1 per nm² at 1.69 Å", "structure": {"cell_A": [[6.149, 0.0, 0.0], [-3.074, 5.325, 0.0], [0.0, 0.0, 56.0]], "symbols": "Si Si Si C C C C Si Si Si Si C C C C Si Si Si Si C C C C Si Si Si Si C C C C Si Si Si Si C C C C Si Si Si Si C C C C Si Si Si Si C C C C Si Si Si Si C C C C Si Si Si Si C C C C Si O Hf O O Hf O O Hf O O Hf O O Hf O O Hf O O Hf O O Hf O O Hf O O Hf O O Hf O O Hf O O Hf O O Hf O O Hf O O Hf O O Hf O O Hf O O Hf O O Hf O O Hf O", "substrate_atoms": 72, "positions_from_the_learned_potential_A": [[3.04, 3.52, 6.77], [1.54, 0.93, 6.77], [0.04, 3.52, 6.77], [1.54, 4.4, 7.06], [3.05, 1.78, 7.06], [-1.54, 4.43, 7.02], [0.03, 1.79, 7.06], [1.54, 4.44, 8.94], [3.08, 1.77, 8.94], [-1.54, 4.44, 9.03], [-0.01, 1.77, 8.94], [6.14, 0.0, 9.57], [4.61, 2.66, 9.57], [3.08, 0.0, 9.57], [1.54, 2.66, 9.59], [0.0, 0.0, 11.48], [-1.54, 2.66, 11.48], [3.07, -0.0, 11.48], [1.54, 2.66, 11.48], [1.54, 4.44, 12.11], [3.07, 1.77, 12.11], [-1.54, 4.44, 12.11], [-0.0, 1.77, 12.11], [1.54, 4.44, 14.0], [3.07, 1.77, 14.0], [-1.54, 4.44, 14.0], [-0.0, 1.77, 14.0], [4.61, 0.89, 14.62], [3.07, 3.55, 14.62], [1.54, 0.89, 14.62], [-0.0, 3.55, 14.62], [4.61, 0.89, 16.51], [3.07, 3.55, 16.51], [1.54, 0.89, 16.51], [-0.0, 3.55, 16.51], [0.0, 0.0, 17.13], [-1.54, 2.66, 17.13], [3.07, -0.0, 17.13], [1.54, 2.66, 17.13], [0.0, 0.0, 19.02], [-1.54, 2.66, 19.02], [3.07, -0.0, 19.02], [1.54, 2.66, 19.02], [4.61, 0.89, 19.65], [3.07, 3.55, 19.65], [1.54, 0.89, 19.65], [-0.0, 3.55, 19.65], [4.61, 0.89, 21.54], [3.07, 3.55, 21.54], [1.54, 0.89, 21.54], [-0.0, 3.55, 21.54], [1.54, 4.44, 22.16], [3.07, 1.77, 22.16], [-1.54, 4.44, 22.16], [-0.0, 1.77, 22.16], [1.54, 4.44, 24.04], [3.09, 1.78, 24.07], [-1.54, 4.42, 24.07], [-0.01, 1.78, 24.07], [0.0, 0.0, 24.62], [-1.54, 2.66, 24.79], [3.07, 0.0, 24.61], [1.54, 2.66, 24.62], [3.0, 5.29, 26.5], [-1.53, 2.66, 26.87], [0.07, 5.28, 26.49], [1.54, 2.75, 26.51], [1.53, 4.45, 27.05], [2.97, 1.71, 27.22], [-1.54, 4.55, 27.23], [0.12, 1.72, 27.25], [1.56, 0.87, 28.18], [5.62, 0.6, 49.23], [0.49, 2.37, 48.42], [4.59, 2.38, 47.68], [0.49, 2.38, 46.28], [4.59, 2.38, 45.53], [5.62, 0.6, 44.8], [4.59, 2.38, 43.33], [5.62, 0.61, 42.6], [0.49, 2.38, 41.86], [5.62, 0.6, 40.41], [0.49, 2.38, 39.67], [4.59, 2.38, 38.94], [0.49, 2.38, 37.48], [4.59, 2.38, 36.75], [5.62, 0.61, 36.01], [4.58, 2.37, 34.53], [5.61, 0.61, 33.86], [0.42, 2.46, 33.02], [5.76, 0.58, 31.57], [0.42, 2.48, 30.94], [4.58, 2.36, 30.18], [2.54, 2.38, 49.23], [3.56, 4.15, 48.42], [1.52, 4.15, 47.68], [3.57, 4.15, 46.28], [1.51, 4.15, 45.53], [2.54, 2.38, 44.8], [1.52, 4.15, 43.33], [2.54, 2.38, 42.6], [3.57, 4.16, 41.86], [2.54, 2.38, 40.41], [3.57, 4.16, 39.67], [1.52, 4.16, 38.94], [3.57, 4.15, 37.48], [1.52, 4.16, 36.75], [2.54, 2.38, 36.01], [1.52, 4.15, 34.54], [2.54, 2.39, 33.88], [3.54, 4.11, 33.07], [2.5, 2.3, 31.67], [3.48, 3.99, 31.0], [1.52, 4.13, 30.19], [-0.53, 4.15, 49.23], [3.56, 0.6, 48.42], [1.52, 0.6, 47.68], [3.57, 0.6, 46.28], [1.51, 0.6, 45.53], [-0.53, 4.15, 44.8], [1.52, 0.6, 43.33], [-0.53, 4.16, 42.6], [3.57, 0.61, 41.86], [-0.53, 4.15, 40.41], [3.57, 0.61, 39.67], [1.52, 0.61, 38.94], [3.57, 0.6, 37.48], [1.52, 0.61, 36.75], [-0.53, 4.16, 36.01], [1.52, 0.62, 34.47], [-0.53, 4.16, 33.86], [3.66, 0.57, 33.02], [-0.63, 4.29, 31.55], [3.7, 0.59, 30.93], [1.59, 0.84, 29.83]], "relaxed_positions_A": [[3.04, 3.52, 6.77], [1.54, 0.93, 6.77], [0.04, 3.52, 6.77], [1.54, 4.4, 7.06], [3.05, 1.78, 7.06], [-1.54, 4.43, 7.02], [0.03, 1.79, 7.06], [1.54, 4.44, 8.94], [3.08, 1.77, 8.94], [-1.54, 4.44, 9.03], [-0.01, 1.77, 8.94], [6.14, 0.0, 9.57], [4.61, 2.66, 9.57], [3.08, 0.0, 9.57], [1.54, 2.66, 9.59], [0.0, 0.0, 11.48], [-1.54, 2.66, 11.48], [3.07, 0.0, 11.48], [1.54, 2.66, 11.48], [1.54, 4.44, 12.11], [3.07, 1.77, 12.11], [-1.54, 4.44, 12.11], [0.0, 1.77, 12.11], [1.54, 4.44, 14.0], [3.07, 1.77, 14.0], [-1.54, 4.44, 14.0], [0.0, 1.77, 14.0], [4.61, 0.89, 14.62], [3.07, 3.55, 14.62], [1.54, 0.89, 14.62], [0.0, 3.55, 14.62], [4.61, 0.89, 16.51], [3.07, 3.55, 16.51], [1.54, 0.89, 16.51], [0.0, 3.55, 16.51], [0.0, 0.0, 17.13], [-1.54, 2.66, 17.13], [3.07, 0.0, 17.13], [1.54, 2.66, 17.13], [0.0, 0.0, 19.02], [-1.54, 2.66, 19.02], [3.07, 0.0, 19.02], [1.54, 2.66, 19.02], [4.61, 0.89, 19.65], [3.07, 3.55, 19.65], [1.54, 0.89, 19.65], [0.0, 3.55, 19.65], [4.61, 0.89, 21.54], [3.07, 3.55, 21.54], [1.54, 0.89, 21.54], [0.0, 3.55, 21.54], [1.54, 4.44, 22.16], [3.07, 1.77, 22.16], [-1.54, 4.44, 22.16], [0.0, 1.77, 22.16], [1.54, 4.43, 24.03], [3.08, 1.77, 24.07], [-1.54, 4.42, 24.07], [-0.01, 1.78, 24.07], [0.0, -0.0, 24.63], [-1.54, 2.65, 24.8], [3.07, -0.01, 24.63], [1.54, 2.65, 24.64], [2.99, 5.27, 26.5], [-1.54, 2.64, 26.82], [0.08, 5.26, 26.5], [1.54, 2.74, 26.51], [1.54, 4.43, 27.12], [2.98, 1.7, 27.25], [-1.54, 4.52, 27.25], [0.1, 1.72, 27.27], [1.54, 0.85, 28.12], [5.6, 0.67, 49.08], [0.48, 2.44, 48.27], [4.58, 2.44, 47.53], [0.48, 2.44, 46.13], [4.57, 2.44, 45.38], [5.6, 0.67, 44.65], [4.58, 2.44, 43.18], [5.6, 0.67, 42.45], [0.48, 2.44, 41.71], [5.6, 0.67, 40.26], [0.48, 2.44, 39.52], [4.58, 2.44, 38.79], [0.48, 2.44, 37.33], [4.58, 2.44, 36.6], [5.6, 0.67, 35.86], [4.57, 2.44, 34.41], [5.61, 0.67, 33.66], [0.43, 2.51, 32.89], [5.73, 0.66, 31.48], [0.41, 2.53, 30.76], [4.57, 2.44, 30.09], [2.53, 2.44, 49.08], [3.55, 4.21, 48.27], [1.5, 4.22, 47.53], [3.55, 4.22, 46.13], [1.5, 4.22, 45.38], [2.53, 2.44, 44.65], [1.5, 4.22, 43.18], [2.53, 2.44, 42.45], [3.55, 4.22, 41.71], [2.53, 2.44, 40.26], [3.55, 4.22, 39.52], [1.5, 4.22, 38.79], [3.55, 4.22, 37.33], [1.5, 4.22, 36.6], [2.53, 2.44, 35.86], [1.5, 4.21, 34.41], [2.53, 2.45, 33.68], [3.52, 4.17, 32.93], [2.5, 2.36, 31.53], [3.48, 4.09, 30.8], [1.49, 4.2, 30.14], [-0.55, 4.22, 49.08], [3.55, 0.66, 48.27], [1.5, 0.67, 47.53], [3.55, 0.67, 46.13], [1.5, 0.67, 45.38], [-0.55, 4.22, 44.65], [1.5, 0.67, 43.18], [-0.55, 4.22, 42.45], [3.55, 0.67, 41.71], [-0.55, 4.22, 40.26], [3.55, 0.67, 39.52], [1.5, 0.67, 38.79], [3.55, 0.67, 37.33], [1.5, 0.67, 36.6], [-0.55, 4.22, 35.86], [1.51, 0.68, 34.35], [-0.55, 4.23, 33.66], [3.63, 0.65, 32.9], [-0.64, 4.34, 31.47], [3.66, 0.66, 30.78], [1.55, 0.8, 29.8]], "largest_force_eV_per_A": 0.042}, "notes_on_the_results": {"warnings": ["The slab of SiC carries a field, by which its levels are put 0.66 eV higher at the interface than in its middle. The values are less sure for that.", "Alone, the slab of SiC has states deep in its gap, as a face that isn't fully reconstructed does. Its bare levels, the dipole and the work may therefore be far from a real surface's, and so may the line-up where the crystals hardly bond.", "The joined cell has next to no gap in r²SCAN, so the offsets depend on how the states there are filled.", "The joined cell has rearranged, moving an atom of Si in SiC by 2.0 Å, and another search could end elsewhere.", "Alone, the slab of SiC has rearranged, moving an atom of Si by 2.0 Å, much as in the joined cell. Its bare levels are that slab's, and the work is measured against it.", "The comparison with measurements ranked the pairs of endings by their works of separation less the learned potential's costs of cutting their faces, and wasn't repeated with this ranking."]}, "run_times": ["structure search with the learned potential PET-MAD and D3 (135 atoms): 659 s on 16 vCPUs (AMD EPYC).", "r²SCAN+rVV10 potentials and edges of a bulk crystal in our DFT code, 2 runs (3 to 12 atoms): 7 to 10 s each on 16 vCPUs (AMD EPYC, Intel Xeon).", "HSE06 band edges of a bulk crystal in our DFT code, 2 runs (3 to 12 atoms): 8 to 13 s each on 16 vCPUs (Intel Xeon).", "r²SCAN+rVV10 relaxation of a slab in our DFT code, 7 runs (63 to 135 atoms): 100 to 1,286 s each on 16 vCPUs (Intel Xeon).", "r²SCAN+rVV10 single point of a slab in our DFT code, 7 runs (63 to 135 atoms): 16 to 269 s each on 16 vCPUs (AMD EPYC, Intel Xeon).", "r²SCAN+rVV10 single points of two or three slabs that differ in their far faces, for the ranking, in our DFT code, 2 runs (72 to 120 atoms): 95 to 205 s each on 16 vCPUs (Intel Xeon).", "HSE06 band edges of SiC, at listed points and over the zone, in our DFT code (12 atoms): 10 s on 16 vCPUs (AMD EPYC).", "HSE06 band edges of HfO₂, at listed points and over the zone, in our DFT code (3 atoms): 7 s on 16 vCPUs (Intel Xeon)."]}